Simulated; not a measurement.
{"material": "P2/c ZnWO₄(010) on P-3m1 La₂O₃(0001)", "family": "junctions of semiconductors and insulators", "design": {"substrate": "La2O3", "film": "ZnWO4", "fit": 1}, "method": "One abrupt interface between two stoichiometric slabs in vacuum, at 0 K, with the film strained to the substrate. Indices are on the axes of each space group's standard setting. Each crystal was relaxed beforehand in r²SCAN+rVV10 in VASP. The learned potential PET-MAD ranked its faces and endings, and with D3 chose the arrangement, and but for magnetic metals and some other magnets set the film's thinning and inner displacements and each slab's far face, which DFT holds as they are. r²SCAN+rVV10 in our DFT code (PAW, 480 eV, dipole correction) relaxed up to 6 Å on each side of the interface, and the same atoms of each slab alone, for up to three pairs of endings. The values are those of the pair with the highest work of separation less the cost of its two cuts, which is the potential's less what the bare slabs gain in DFT. Band edges are those of the unstrained bulk crystals in HSE06, plus any spin–orbit shift from r²SCAN in VASP, lined up by the atoms' potentials in each slab's middle, and followed to the interface along any field there.", "check_against_measurements": {"summary": "The valence offsets were compared with published measurements on 103 pairs, whatever face was measured, and the conduction offsets on 40, many of them derived from measured gaps. They were 0.91 and 0.93 eV off (root mean square). Half of the valence offsets were within 0.38 eV, but 19 missed by over 1 eV, and the worst by 3.9 eV. Sorted afterwards, those with a face that is said to be made neutral by a partly filled plane, or with a warning of a field, did no better than predicting no change, and those with a gap of over 6 eV were about 1.2 eV off. The work and the dipole are unchecked. About a fifth of the library was added after this comparison: most of its magnets, ordered alloys and semimetals, every crystal of over 24 atoms, and those with Pr, Nd or a noble gas.", "properties": {"valence offset": {"bar": "missed, with a mean error in a change of 0.92 eV, against a bar of 0.35 and 1.76 for predicting no change", "least_change_taken_as_resolved": "0.95 eV"}, "conduction offset": {"bar": "missed, with a mean error in a change of 0.70 eV, against a bar of 0.35 and 1.42 for predicting no change", "least_change_taken_as_resolved": "0.95 eV"}}}, "warnings": ["Nothing tests how far the two crystals would react in time, or whether this interface could be grown. Other faces, endings or oxygen contents can give very different values."], "substrate": {"formula": "La2O3", "space_group": "P-3m1", "lattice_lengths_A": [3.924, 3.924, 6.077], "face": "(0001)", "cells_in_the_ending": 1, "outer_planes_before_relaxing": "O, La at 0.7 Å, O at 2.1 Å", "on_the_relaxed_bare_face": "each element's outermost atom lies at a depth of 0.0 Å for O and 0.6 Å for La", "hse06_gap_eV": 5.27, "r2scan_rvv10_gap_without_spin_orbit_coupling_eV": 4.18, "spin_orbit_coupling_included": true, "bare_ionisation_energy_eV": 6.37, "bare_electron_affinity_eV": 1.09}, "film": {"formula": "ZnWO4", "space_group": "P2/c", "lattice_lengths_A": [4.661, 5.689, 4.908], "face": "(010)", "cells_in_the_ending": 1, "outer_planes_before_relaxing": "O₂, Zn at 0.3 Å, W at 1.1 Å, O₂ at 1.6 Å", "on_the_relaxed_bare_face": "each element's outermost atom lies at a depth of 0.0 Å for O, 0.6 Å for Zn and 1.1 Å for W", "note": "The lattice lengths are the unstrained crystal's, and the bare levels the strained film's.", "hse06_gap_eV": 4.35, "r2scan_rvv10_gap_without_spin_orbit_coupling_eV": 3.26, "spin_orbit_coupling_included": true, "bare_ionisation_energy_eV": 8.31, "bare_electron_affinity_eV": 3.97}, "fit": "3 cells of ZnWO₄(010) on 5 of La₂O₃(0001), with [10-1] along [1-100], in 66.7 Å² and 219 atoms; the film is strained by +1.6% and −4.3% in the plane and +2.4% along its normal", "values": {"valence_offset_eV": -1.17, "conduction_offset_eV": -2.1, "work_of_separation_J_per_m2": 0.76, "shortest_distance_across_A": 1.97, "interface_dipole_eV": 0.78, "alignment": "staggered (type II), with the lower conduction edge in ZnWO₄ and the higher valence edge in La₂O₃"}, "standard_errors": {}, "definitions": {"valence_offset_eV": "The film's valence edge less the substrate's.", "conduction_offset_eV": "The film's conduction edge less the substrate's.", "work_of_separation_J_per_m2": "The energy to part the interface into two relaxed slabs, with the film still strained.", "shortest_distance_across_A": "The shortest distance between an atom of the substrate and one of the film.", "interface_dipole_eV": "How far joining raises the film's levels against the substrate's, from where a common vacuum level puts them."}, "search": ["the learned potential PET-MAD, with D3's dispersion, relaxed 32 placings, and has a work of separation of 0.92 J/m² for this one", "La₂O₃ ends, before relaxing and in one cell of its face, in O, La at 0.7 Å, O at 2.1 Å", "ZnWO₄ ends, before relaxing and in one cell of its face, in O₂, Zn at 0.3 Å, W at 1.1 Å, O₂ at 1.6 Å"], "other_endings": [], "bonding": "shortest distance across 1.97 Å (Zn–O, the film's atom first); contacts within 1.17 times their covalent radii and 0.7 Å of both atoms' shortest: Zn–O 4.5 per nm² at 1.97–2.01 Å, O–La 10.5 per nm² at 2.65–2.92 Å", "structure": {"cell_A": [[0.0, 6.797, 0.0], [-9.81, -3.398, 0.0], [0.0, 0.0, 53.76]], "symbols": "O La O La O O La O La O O La O La O O La O La O O La O La O O La O La O O La O La O O La O La O O La O La O O La O La O O La O La O O La O La O O La O La O O La O La O O La O La O O O Zn W O O O O W Zn O O O O Zn W O O O O W Zn O O O O Zn W O O O O W Zn O O O O Zn W O O O O W Zn O O O O Zn W O O O O W Zn O O O O Zn W O O O O W Zn O O O O Zn W O O O O W Zn O O O O Zn W O O O O W Zn O O O O Zn W O O O O W Zn O O O O Zn W O O O O W Zn O O O O Zn W O O O O W Zn O O O O Zn W O O O O W Zn O O", "substrate_atoms": 75, "positions_from_the_learned_potential_A": [[-7.85, 2.26, 6.8], [-5.89, 1.13, 7.42], [-7.85, 0.01, 8.96], [-7.85, 2.26, 10.45], [-5.88, 1.13, 11.13], [-7.85, 2.27, 12.89], [-5.89, 1.13, 13.55], [-7.85, 0.0, 15.04], [-7.85, 2.27, 16.53], [-5.89, 1.13, 17.19], [-7.87, 2.23, 18.94], [-5.98, 1.17, 19.71], [-7.89, -0.16, 20.87], [-7.82, 2.54, 22.67], [-5.84, 1.24, 22.31], [-3.93, 2.26, 6.8], [-1.96, 1.13, 7.42], [-3.92, 0.01, 8.96], [-3.93, 2.26, 10.45], [-1.96, 1.13, 11.13], [-3.92, 2.27, 12.89], [-1.96, 1.13, 13.55], [-3.92, 0.0, 15.04], [-3.92, 2.27, 16.53], [-1.96, 1.13, 17.19], [-3.93, 2.2, 19.02], [-1.93, 1.06, 19.65], [-3.56, -0.37, 21.42], [-3.7, 1.91, 22.83], [-1.62, 0.76, 23.56], [-5.89, -1.14, 6.8], [-3.93, 4.53, 7.42], [-5.88, 3.4, 8.96], [-5.89, -1.13, 10.45], [-3.92, 4.53, 11.13], [-5.89, -1.13, 12.89], [-3.92, 4.53, 13.55], [-5.89, 3.4, 15.04], [-5.89, -1.13, 16.53], [-3.92, 4.53, 17.19], [-5.75, -1.03, 18.93], [-3.96, 4.47, 19.65], [-6.11, 3.77, 20.99], [-5.91, -1.15, 22.51], [-4.37, 4.1, 23.5], [-0.0, 2.26, 6.8], [-7.85, -2.27, 7.42], [-9.81, -3.39, 8.96], [-0.0, 2.26, 10.45], [-7.85, -2.26, 11.13], [-0.0, 2.27, 12.89], [-7.85, -2.27, 13.55], [0.0, 0.0, 15.04], [-0.0, 2.27, 16.53], [-7.85, -2.27, 17.19], [-0.14, 2.35, 18.93], [-7.85, -2.18, 19.58], [-9.52, -3.07, 21.08], [-9.74, -1.17, 22.61], [-7.77, -2.01, 23.38], [-1.96, 5.66, 6.8], [-0.0, 4.53, 7.42], [-1.96, 3.4, 8.96], [-1.96, 5.66, 10.45], [-9.81, 1.13, 11.13], [-1.96, 5.66, 12.89], [-0.0, 4.53, 13.55], [-1.96, 3.4, 15.04], [-1.96, 5.66, 16.53], [-0.0, 4.53, 17.19], [-1.94, 5.6, 19.01], [-9.73, 1.14, 19.73], [-2.27, 3.05, 21.42], [-2.17, 5.28, 22.9], [-9.8, 1.22, 22.54], [-4.7, 4.74, 46.96], [-7.52, -1.69, 46.96], [-6.11, 1.53, 46.37], [-6.11, -1.87, 45.89], [-6.38, 3.14, 45.34], [-9.11, 3.31, 45.34], [-7.45, -1.78, 44.18], [-4.77, 4.84, 44.17], [-7.74, 3.22, 43.66], [-7.74, -0.18, 42.98], [-9.1, 3.55, 42.56], [-6.38, 2.9, 42.56], [-4.76, 4.61, 41.14], [-7.46, -1.55, 41.15], [-6.11, 1.52, 40.76], [-6.11, -1.87, 40.02], [-6.42, 3.12, 39.54], [-9.07, 3.33, 39.53], [-7.44, -1.77, 38.35], [-4.78, 4.82, 38.35], [-7.74, 3.23, 37.87], [-7.74, -0.18, 37.12], [-9.09, 3.54, 36.74], [-6.39, 2.91, 36.74], [-4.76, 4.61, 35.32], [-7.46, -1.55, 35.32], [-6.11, 1.52, 34.94], [-6.11, -1.87, 34.19], [-6.42, 3.12, 33.71], [-9.07, 3.33, 33.71], [-7.44, -1.77, 32.53], [-4.78, 4.82, 32.52], [-7.74, 3.23, 32.04], [-7.74, -0.18, 31.3], [-9.09, 3.54, 30.91], [-6.39, 2.91, 30.92], [-4.74, 4.6, 29.51], [-7.45, -1.56, 29.45], [-6.1, 1.47, 29.2], [-6.08, -1.94, 28.37], [-6.39, 3.06, 27.93], [-9.06, 3.29, 27.91], [-7.45, -1.9, 26.69], [-4.79, 4.82, 26.75], [-7.74, 3.1, 26.24], [-7.73, -0.29, 25.7], [-9.11, 3.16, 25.1], [-6.42, 2.78, 25.1], [-1.43, 1.35, 46.96], [-4.25, 1.71, 46.96], [-2.84, 4.92, 46.37], [-2.84, 1.53, 45.89], [-3.11, -0.26, 45.34], [-5.84, -0.09, 45.34], [-4.18, 1.61, 44.18], [-1.5, 1.44, 44.17], [-4.47, -0.17, 43.66], [-4.47, 3.22, 42.98], [-5.83, 0.15, 42.56], [-3.11, -0.49, 42.56], [-1.49, 1.21, 41.14], [-4.19, 1.84, 41.15], [-2.84, 4.92, 40.76], [-2.84, 1.53, 40.02], [-3.14, -0.28, 39.54], [-5.8, -0.07, 39.53], [-4.17, 1.63, 38.35], [-1.51, 1.42, 38.35], [-4.47, -0.17, 37.87], [-4.47, 3.22, 37.12], [-5.82, 0.14, 36.74], [-3.12, -0.49, 36.74], [-1.49, 1.21, 35.32], [-4.19, 1.84, 35.32], [-2.84, 4.92, 34.94], [-2.84, 1.53, 34.19], [-3.14, -0.28, 33.71], [-5.8, -0.07, 33.71], [-4.17, 1.63, 32.53], [-1.51, 1.42, 32.52], [-4.47, -0.17, 32.04], [-4.47, 3.22, 31.3], [-5.82, 0.14, 30.91], [-3.12, -0.49, 30.92], [-1.49, 1.23, 29.48], [-4.19, 1.87, 29.41], [-2.85, 4.94, 29.15], [-2.81, 1.54, 28.34], [-3.18, -0.23, 27.87], [-5.82, -0.09, 27.86], [-4.19, 1.68, 26.52], [-1.47, 1.46, 26.73], [-4.55, -0.11, 26.23], [-4.52, 3.52, 25.36], [-5.91, -0.05, 25.03], [-3.2, -0.55, 25.14], [-7.97, 1.35, 46.96], [-0.98, 5.11, 46.96], [-9.38, -1.87, 46.37], [-9.38, 1.53, 45.89], [-9.65, -0.26, 45.34], [-2.57, 3.31, 45.34], [-0.91, 5.01, 44.18], [-8.04, 1.44, 44.17], [-1.2, 3.22, 43.66], [-1.2, -0.18, 42.98], [-2.56, 3.55, 42.56], [-9.65, -0.49, 42.56], [-8.03, 1.21, 41.14], [-0.92, 5.24, 41.15], [-9.38, -1.87, 40.76], [-9.38, 1.53, 40.02], [-9.69, -0.28, 39.54], [-2.53, 3.33, 39.53], [-0.9, 5.03, 38.35], [-8.05, 1.42, 38.35], [-1.2, 3.23, 37.87], [-1.2, -0.18, 37.12], [-2.55, 3.54, 36.74], [-9.66, -0.49, 36.74], [-8.03, 1.21, 35.32], [-0.92, 5.24, 35.32], [-9.38, -1.87, 34.94], [-9.38, 1.53, 34.19], [-9.69, -0.28, 33.71], [-2.53, 3.33, 33.71], [-0.9, 5.03, 32.53], [-8.05, 1.42, 32.52], [-1.2, 3.23, 32.04], [-1.2, -0.18, 31.3], [-2.55, 3.54, 30.91], [-9.66, -0.49, 30.92], [-8.03, 1.2, 29.55], [-0.95, 5.26, 29.49], [-9.36, -1.89, 29.18], [-9.37, 1.51, 28.43], [-9.68, -0.27, 27.93], [-2.54, 3.37, 27.83], [-0.93, 5.07, 26.67], [-8.0, 1.33, 26.81], [-1.18, 3.3, 26.23], [-1.23, 0.12, 25.38], [-2.41, 3.37, 24.95], [-9.57, -0.4, 25.14]], "relaxed_positions_A": [[-7.85, 2.26, 6.8], [-5.89, 1.13, 7.42], [-7.85, 0.01, 8.96], [-7.85, 2.26, 10.45], [-5.88, 1.13, 11.13], [-7.85, 2.27, 12.89], [-5.89, 1.13, 13.55], [-7.85, 0.0, 15.04], [-7.85, 2.27, 16.53], [-5.89, 1.13, 17.19], [-7.87, 2.23, 18.95], [-5.97, 1.18, 19.71], [-7.9, -0.15, 20.93], [-7.81, 2.52, 22.71], [-5.85, 1.24, 22.39], [-3.93, 2.26, 6.8], [-1.96, 1.13, 7.42], [-3.92, 0.01, 8.96], [-3.93, 2.26, 10.45], [-1.96, 1.13, 11.13], [-3.92, 2.27, 12.89], [-1.96, 1.13, 13.55], [-3.92, 0.0, 15.04], [-3.92, 2.27, 16.53], [-1.96, 1.13, 17.19], [-3.93, 2.21, 19.06], [-1.94, 1.07, 19.65], [-3.57, -0.31, 21.42], [-3.7, 1.94, 22.81], [-1.63, 0.78, 23.56], [-5.89, -1.14, 6.8], [-3.93, 4.53, 7.42], [-5.88, 3.4, 8.96], [-5.89, -1.13, 10.45], [-3.92, 4.53, 11.13], [-5.89, -1.13, 12.89], [-3.92, 4.53, 13.55], [-5.89, 3.4, 15.04], [-5.89, -1.13, 16.53], [-3.92, 4.53, 17.19], [-5.76, -1.04, 18.99], [-3.93, 4.49, 19.63], [-6.16, 3.7, 21.05], [-5.87, -1.12, 22.46], [-4.34, 4.12, 23.48], [-0.0, 2.26, 6.8], [-7.85, -2.27, 7.42], [-9.81, -3.39, 8.96], [-0.0, 2.26, 10.45], [-7.85, -2.26, 11.13], [0.0, 2.27, 12.89], [-7.85, -2.27, 13.55], [0.0, 0.0, 15.04], [0.0, 2.27, 16.53], [-7.85, -2.27, 17.19], [-0.12, 2.33, 18.96], [-7.85, -2.19, 19.59], [-9.48, -3.11, 21.16], [-9.75, -1.14, 22.61], [-7.74, -1.81, 23.57], [-1.96, 5.66, 6.8], [-0.0, 4.53, 7.42], [-1.96, 3.4, 8.96], [-1.96, 5.66, 10.45], [-9.81, 1.13, 11.13], [-1.96, 5.66, 12.89], [0.0, 4.53, 13.55], [-1.96, 3.4, 15.04], [-1.96, 5.66, 16.53], [0.0, 4.53, 17.19], [-1.94, 5.61, 19.03], [-9.73, 1.13, 19.71], [-2.21, 3.11, 21.42], [-2.15, 5.31, 22.9], [-9.78, 1.22, 22.67], [-4.71, 4.68, 46.98], [-7.53, -1.75, 46.98], [-6.12, 1.46, 46.39], [-6.12, -1.93, 45.91], [-6.39, 3.08, 45.36], [-9.12, 3.25, 45.36], [-7.46, -1.85, 44.2], [-4.78, 4.77, 44.19], [-7.75, 3.16, 43.68], [-7.75, -0.24, 43.0], [-9.12, 3.48, 42.58], [-6.39, 2.84, 42.58], [-4.77, 4.55, 41.16], [-7.47, -1.62, 41.17], [-6.12, 1.46, 40.78], [-6.12, -1.93, 40.04], [-6.43, 3.06, 39.56], [-9.08, 3.27, 39.55], [-7.45, -1.83, 38.37], [-4.79, 4.76, 38.37], [-7.76, 3.16, 37.89], [-7.75, -0.24, 37.14], [-9.11, 3.48, 36.76], [-6.4, 2.85, 36.76], [-4.77, 4.55, 35.34], [-7.47, -1.62, 35.34], [-6.12, 1.46, 34.96], [-6.12, -1.93, 34.21], [-6.43, 3.06, 33.73], [-9.08, 3.27, 33.73], [-7.45, -1.83, 32.55], [-4.79, 4.76, 32.54], [-7.76, 3.16, 32.06], [-7.75, -0.24, 31.32], [-9.11, 3.48, 30.93], [-6.4, 2.85, 30.94], [-4.76, 4.54, 29.52], [-7.47, -1.62, 29.49], [-6.11, 1.4, 29.15], [-6.11, -1.99, 28.38], [-6.39, 3.0, 27.95], [-9.07, 3.21, 27.93], [-7.46, -1.98, 26.74], [-4.78, 4.76, 26.77], [-7.73, 2.98, 26.27], [-7.7, -0.75, 25.28], [-9.09, 3.13, 25.11], [-6.4, 2.75, 25.1], [-1.44, 1.28, 46.98], [-4.26, 1.65, 46.98], [-2.85, 4.86, 46.39], [-2.85, 1.46, 45.91], [-3.12, -0.32, 45.36], [-5.85, -0.15, 45.36], [-4.19, 1.55, 44.2], [-1.51, 1.38, 44.19], [-4.48, -0.24, 43.68], [-4.48, 3.16, 43.0], [-5.85, 0.09, 42.58], [-3.12, -0.56, 42.58], [-1.5, 1.15, 41.16], [-4.2, 1.78, 41.17], [-2.85, 4.86, 40.78], [-2.85, 1.46, 40.04], [-3.16, -0.34, 39.56], [-5.81, -0.13, 39.55], [-4.18, 1.57, 38.37], [-1.52, 1.36, 38.37], [-4.49, -0.23, 37.89], [-4.48, 3.16, 37.14], [-5.84, 0.08, 36.76], [-3.13, -0.55, 36.76], [-1.5, 1.15, 35.34], [-4.2, 1.78, 35.34], [-2.85, 4.86, 34.96], [-2.85, 1.46, 34.21], [-3.16, -0.34, 33.73], [-5.81, -0.13, 33.73], [-4.18, 1.57, 32.55], [-1.52, 1.36, 32.54], [-4.49, -0.23, 32.06], [-4.48, 3.16, 31.32], [-5.84, 0.08, 30.93], [-3.13, -0.55, 30.94], [-1.49, 1.17, 29.52], [-4.2, 1.81, 29.48], [-2.86, 4.88, 29.11], [-2.82, 1.48, 28.38], [-3.17, -0.29, 27.91], [-5.81, -0.15, 27.89], [-4.19, 1.61, 26.6], [-1.48, 1.4, 26.78], [-4.53, -0.17, 26.25], [-4.52, 3.52, 25.35], [-5.85, -0.09, 25.04], [-3.15, -0.59, 25.18], [-7.98, 1.28, 46.98], [-0.99, 5.05, 46.98], [-9.39, -1.93, 46.39], [-9.39, 1.46, 45.91], [-9.66, -0.32, 45.36], [-2.58, 3.25, 45.36], [-0.92, 4.95, 44.2], [-8.05, 1.38, 44.19], [-1.21, 3.16, 43.68], [-1.21, -0.24, 43.0], [-2.58, 3.48, 42.58], [-9.66, -0.56, 42.58], [-8.04, 1.15, 41.16], [-0.93, 5.18, 41.17], [-9.39, -1.94, 40.78], [-9.39, 1.46, 40.04], [-9.7, -0.34, 39.56], [-2.54, 3.27, 39.55], [-0.91, 4.97, 38.37], [-8.06, 1.36, 38.37], [-1.22, 3.16, 37.89], [-1.21, -0.24, 37.14], [-2.56, 3.48, 36.76], [-9.67, -0.55, 36.76], [-8.04, 1.15, 35.34], [-0.93, 5.18, 35.34], [-9.39, -1.94, 34.96], [-9.39, 1.46, 34.21], [-9.7, -0.34, 33.73], [-2.54, 3.27, 33.73], [-0.91, 4.97, 32.55], [-8.06, 1.36, 32.54], [-1.22, 3.16, 32.06], [-1.21, -0.24, 31.32], [-2.56, 3.48, 30.93], [-9.67, -0.55, 30.94], [-8.03, 1.13, 29.58], [-0.95, 5.19, 29.52], [-9.37, -1.97, 29.11], [-9.37, 1.43, 28.45], [-9.71, -0.34, 27.96], [-2.55, 3.3, 27.88], [-0.94, 5.0, 26.71], [-8.01, 1.25, 26.82], [-1.19, 3.24, 26.26], [-1.21, 0.11, 25.39], [-2.46, 3.31, 25.0], [-9.61, -0.46, 25.17]], "largest_force_eV_per_A": 0.074}, "run_times": ["structure search with the learned potential PET-MAD and D3 (219 atoms): 553 s on 16 vCPUs (AMD EPYC).", "r²SCAN+rVV10 potentials and edges of a bulk crystal in our DFT code, 2 runs (5 to 12 atoms): 6 to 11 s each on 16 vCPUs (AMD EPYC, Intel Xeon).", "HSE06 band edges of a bulk crystal in our DFT code, 2 runs (5 to 12 atoms): 7 to 9 s each on 16 vCPUs (AMD EPYC).", "r²SCAN+rVV10 relaxation of a slab in our DFT code, 3 runs (75 to 219 atoms): 42 to 2,811 s each on 16 vCPUs (AMD EPYC).", "r²SCAN+rVV10 single point of a slab in our DFT code, 3 runs (75 to 219 atoms): 17 to 220 s each on 16 vCPUs (AMD EPYC)."]}